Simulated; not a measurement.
{"material": "P4mm BaTiO₃(100) on Cmc2₁ Cs₂S₃(010)", "family": "junctions of semiconductors and insulators", "design": {"substrate": "Cs2S3", "film": "BaTiO3", "fit": 1}, "method": "One abrupt interface between two stoichiometric slabs in vacuum, at 0 K, with the film strained to the substrate. Indices are on the axes of each space group's standard setting. Each crystal was relaxed beforehand in r²SCAN+rVV10 in VASP. The learned potential PET-MAD ranked its faces and endings, and with D3 chose the arrangement, and but for magnetic metals and some other magnets set the film's thinning and inner displacements and each slab's far face, which DFT holds as they are. r²SCAN+rVV10 in our DFT code (PAW, 480 eV, dipole correction) relaxed up to 6 Å on each side of the interface, and the same atoms of each slab alone, for up to three pairs of endings. The values are those of the pair with the highest work of separation less the cost of its two cuts, which is the potential's less what the bare slabs gain in DFT. Band edges are those of the unstrained bulk crystals in HSE06, plus any spin–orbit shift from r²SCAN in VASP, lined up by the atoms' potentials in each slab's middle, and followed to the interface along any field there.", "check_against_measurements": {"summary": "The valence offsets were compared with published measurements on 103 pairs, whatever face was measured, and the conduction offsets on 40, many of them derived from measured gaps. They were 0.91 and 0.93 eV off (root mean square). Half of the valence offsets were within 0.38 eV, but 19 missed by over 1 eV, and the worst by 3.9 eV. Sorted afterwards, those with a face that is said to be made neutral by a partly filled plane, or with a warning of a field, did no better than predicting no change, and those with a gap of over 6 eV were about 1.2 eV off. The work and the dipole are unchecked. About a fifth of the library was added after this comparison: most of its magnets, ordered alloys and semimetals, every crystal of over 24 atoms, and those with Pr, Nd or a noble gas.", "properties": {"valence offset": {"bar": "missed, with a mean error in a change of 0.92 eV, against a bar of 0.35 and 1.76 for predicting no change", "least_change_taken_as_resolved": "0.95 eV"}, "conduction offset": {"bar": "missed, with a mean error in a change of 0.70 eV, against a bar of 0.35 and 1.42 for predicting no change", "least_change_taken_as_resolved": "0.95 eV"}}}, "warnings": ["Nothing tests how far the two crystals would react in time, or whether this interface could be grown. Other faces, endings or oxygen contents can give very different values."], "caution": "Some of these results are doubtful; see the notes after them.", "substrate": {"formula": "Cs2S3", "space_group": "Cmc2_1", "lattice_lengths_A": [7.67, 10.953, 7.985], "face": "(010)", "cells_in_the_ending": 1, "outer_planes_before_relaxing": "Cs, Cs at 0.4 Å, S₂ at 1.1 Å, S at 1.5 Å", "on_the_relaxed_bare_face": "each element's outermost atom lies at a depth of 0.0 Å for Cs and 0.9 Å for S", "hse06_gap_eV": 2.42, "r2scan_rvv10_gap_without_spin_orbit_coupling_eV": 1.62, "spin_orbit_coupling_included": true, "bare_ionisation_energy_eV": 3.31, "bare_electron_affinity_eV": 0.9}, "film": {"formula": "BaTiO3", "space_group": "P4mm", "lattice_lengths_A": [3.976, 3.976, 4.038], "face": "(100)", "cells_in_the_ending": 1, "outer_planes_before_relaxing": "TiO₂, BaO at 2.0 Å", "on_the_relaxed_bare_face": "each element's outermost atom lies at a depth of 0.0 Å for O, 0.2 Å for Ti and 2.0 Å for Ba", "note": "The lattice lengths are the unstrained crystal's, and the bare levels the strained film's.", "hse06_gap_eV": 3.28, "r2scan_rvv10_gap_without_spin_orbit_coupling_eV": 2.21, "spin_orbit_coupling_included": true, "bare_ionisation_energy_eV": 7.45, "bare_electron_affinity_eV": 4.16}, "fit": "4 cells of BaTiO₃(100) on 1 of Cs₂S₃(010), with [010] along [100], in 61.2 Å² and 140 atoms; the film is strained by −1.1% and −3.5% in the plane and +4.1% along its normal", "values": {"valence_offset_eV": -1.54, "conduction_offset_eV": -0.67, "work_of_separation_J_per_m2": 0.72, "shortest_distance_across_A": 2.64, "interface_dipole_eV": 2.6, "alignment": "staggered (type II), with the lower conduction edge in BaTiO₃ and the higher valence edge in Cs₂S₃"}, "standard_errors": {}, "definitions": {"valence_offset_eV": "The film's valence edge less the substrate's.", "conduction_offset_eV": "The film's conduction edge less the substrate's.", "work_of_separation_J_per_m2": "The energy to part the interface into two relaxed slabs, with the film still strained.", "shortest_distance_across_A": "The shortest distance between an atom of the substrate and one of the film.", "interface_dipole_eV": "How far joining raises the film's levels against the substrate's, from where a common vacuum level puts them."}, "search": ["the learned potential PET-MAD, with D3's dispersion, relaxed 32 placings of 2 pairs of endings, and has a work of separation of 0.73 J/m² for this one", "Cs₂S₃ ends, before relaxing and in one cell of its face, in Cs, Cs at 0.4 Å, S₂ at 1.1 Å, S at 1.5 Å", "BaTiO₃ ends, before relaxing and in one cell of its face, in TiO₂, BaO at 2.0 Å"], "other_endings": ["in the same DFT with BaTiO₃ ending in BaO, TiO₂ at 2.0 Å, which ranks 0.38 J/m² behind: valence offset +0.00 eV, conduction offset +0.87 eV, dipole +0.43 eV and work of separation 0.34 J/m², with a bare ionisation energy of 3.74 eV for BaTiO₃ and O–Cs nearest across (its joined cell's furthest atom, of S, moved 0.64 Å; less sure, for states deep in a bare slab's gap)"], "bonding": "shortest distance across 2.64 Å (Ti–S, the film's atom first); contacts within 1.17 times their covalent radii and 0.7 Å of both atoms' shortest: Ti–S 3.3 per nm² at 2.64–2.65 Å, O–Cs 11.4 per nm² at 2.83–3.52 Å, Ti–Cs 3.3 per nm² at 3.55–3.56 Å", "structure": {"cell_A": [[7.67, 0.0, 0.0], [0.0, 7.985, 0.0], [0.0, 0.0, 53.76]], "symbols": "Cs Cs S S S S S S Cs Cs Cs Cs S S S S S S Cs Cs Cs Cs S S S S S S Cs Cs Cs Cs S S S S S S Cs Cs Ba O Ti O O Ba O Ti O O Ba O Ti O O Ba O Ti O O Ba O Ti O O Ba O Ti O O Ba O Ti O O Ba O Ti O O Ba O Ti O O Ba O Ti O O Ba O Ti O O Ba O Ti O O Ba O Ti O O Ba O Ti O O Ba O Ti O O Ba O Ti O O Ba O Ti O O Ba O Ti O O Ba O Ti O O Ba O Ti O O", "substrate_atoms": 40, "positions_from_the_learned_potential_A": [[7.67, 0.15, 6.51], [3.84, 5.56, 6.7], [2.16, 2.64, 7.43], [5.51, 2.64, 7.44], [3.83, 1.47, 7.85], [7.66, 5.48, 8.78], [1.69, 6.64, 9.22], [5.97, 6.63, 9.23], [0.0, 1.77, 10.0], [3.83, 3.89, 10.33], [3.84, 7.94, 11.83], [0.0, 5.72, 12.2], [6.0, 2.65, 12.91], [1.67, 2.65, 12.91], [0.0, 1.49, 13.37], [3.84, 5.49, 14.29], [5.51, 6.64, 14.74], [2.16, 6.64, 14.74], [3.84, 1.72, 15.45], [0.0, 3.95, 15.82], [0.0, 7.94, 17.3], [3.84, 5.72, 17.68], [2.16, 2.65, 18.39], [5.51, 2.65, 18.39], [3.84, 1.49, 18.84], [0.0, 5.49, 19.76], [1.67, 6.64, 20.21], [6.0, 6.64, 20.21], [0.0, 1.72, 20.93], [3.84, 3.95, 21.3], [3.82, 7.85, 22.98], [7.66, 5.92, 23.25], [5.97, 2.69, 23.73], [1.68, 2.7, 23.73], [7.66, 1.6, 24.26], [3.81, 5.66, 25.76], [5.51, 6.77, 26.22], [2.12, 6.78, 26.23], [3.82, 1.71, 26.38], [7.65, 4.2, 26.53], [7.64, 4.71, 47.24], [1.89, 2.75, 47.25], [1.89, 2.68, 45.33], [1.89, 0.77, 45.33], [7.64, 2.77, 45.3], [7.64, 4.71, 43.25], [1.89, 2.75, 43.25], [1.89, 2.64, 41.25], [1.89, 0.82, 41.25], [7.64, 2.81, 41.25], [7.64, 4.7, 39.18], [1.89, 2.75, 39.18], [1.89, 2.64, 37.11], [1.89, 0.82, 37.11], [7.64, 2.81, 37.11], [7.64, 4.7, 35.04], [1.89, 2.75, 35.04], [1.89, 2.65, 33.09], [1.89, 0.81, 33.03], [7.64, 2.79, 33.02], [7.64, 4.76, 30.97], [1.89, 2.76, 31.04], [1.9, 2.66, 29.21], [1.93, 0.89, 28.95], [7.65, 2.82, 28.99], [7.64, 0.72, 47.24], [1.89, 6.74, 47.25], [1.89, 6.68, 45.33], [1.89, 4.76, 45.33], [7.64, 6.76, 45.3], [7.64, 0.71, 43.25], [1.89, 6.74, 43.25], [1.89, 6.63, 41.25], [1.89, 4.81, 41.25], [7.64, 6.8, 41.25], [7.64, 0.71, 39.18], [1.89, 6.74, 39.18], [1.89, 6.63, 37.11], [1.89, 4.81, 37.11], [7.64, 6.8, 37.11], [7.64, 0.71, 35.04], [1.89, 6.74, 35.04], [1.88, 6.64, 33.02], [1.89, 4.8, 33.03], [7.65, 6.79, 33.02], [7.64, 0.66, 30.92], [1.88, 6.74, 30.98], [1.87, 6.61, 28.91], [1.87, 4.8, 28.93], [7.66, 6.81, 28.84], [3.81, 4.71, 47.24], [5.72, 2.75, 47.25], [5.72, 2.68, 45.33], [5.73, 0.77, 45.33], [3.81, 2.77, 45.3], [3.81, 4.71, 43.25], [5.73, 2.75, 43.25], [5.72, 2.64, 41.25], [5.72, 0.82, 41.25], [3.81, 2.81, 41.25], [3.81, 4.7, 39.18], [5.72, 2.75, 39.18], [5.72, 2.64, 37.11], [5.72, 0.82, 37.11], [3.81, 2.81, 37.11], [3.81, 4.7, 35.04], [5.72, 2.75, 35.04], [5.72, 2.65, 33.09], [5.73, 0.81, 33.03], [3.81, 2.79, 33.03], [3.81, 4.76, 30.95], [5.72, 2.76, 31.04], [5.72, 2.66, 29.21], [5.7, 0.89, 28.95], [3.81, 2.88, 28.98], [3.81, 0.72, 47.24], [5.72, 6.74, 47.25], [5.72, 6.68, 45.33], [5.73, 4.76, 45.33], [3.81, 6.76, 45.3], [3.81, 0.71, 43.25], [5.73, 6.74, 43.25], [5.72, 6.63, 41.25], [5.72, 4.81, 41.25], [3.81, 6.8, 41.25], [3.81, 0.71, 39.18], [5.72, 6.74, 39.18], [5.72, 6.63, 37.11], [5.72, 4.81, 37.11], [3.81, 6.8, 37.11], [3.81, 0.71, 35.04], [5.72, 6.74, 35.04], [5.72, 6.65, 33.01], [5.73, 4.8, 33.03], [3.81, 6.79, 33.01], [3.81, 0.66, 30.95], [5.75, 6.74, 30.98], [5.69, 6.61, 28.9], [5.76, 4.81, 28.93], [3.82, 6.78, 28.97]], "relaxed_positions_A": [[7.67, 0.15, 6.51], [3.84, 5.56, 6.7], [2.16, 2.64, 7.43], [5.51, 2.64, 7.44], [3.83, 1.47, 7.85], [7.66, 5.48, 8.78], [1.69, 6.64, 9.22], [5.97, 6.63, 9.23], [0.0, 1.77, 10.0], [3.83, 3.89, 10.33], [3.84, 7.94, 11.83], [0.0, 5.72, 12.2], [6.0, 2.65, 12.91], [1.67, 2.65, 12.91], [0.0, 1.49, 13.37], [3.84, 5.49, 14.29], [5.51, 6.64, 14.74], [2.16, 6.64, 14.74], [3.84, 1.72, 15.45], [0.0, 3.95, 15.82], [0.0, 7.94, 17.3], [3.84, 5.72, 17.68], [2.16, 2.65, 18.39], [5.51, 2.65, 18.39], [3.84, 1.49, 18.84], [0.0, 5.49, 19.76], [1.67, 6.64, 20.21], [6.0, 6.64, 20.21], [0.0, 1.72, 20.93], [3.84, 3.95, 21.3], [3.82, 7.86, 22.95], [7.66, 5.92, 23.23], [5.97, 2.68, 23.73], [1.68, 2.69, 23.73], [7.66, 1.59, 24.27], [3.82, 5.68, 25.78], [5.52, 6.79, 26.24], [2.11, 6.79, 26.25], [3.82, 1.71, 26.36], [7.65, 4.18, 26.51], [7.64, 4.7, 47.24], [1.89, 2.74, 47.25], [1.89, 2.68, 45.33], [1.89, 0.77, 45.33], [7.64, 2.76, 45.3], [7.64, 4.7, 43.25], [1.89, 2.74, 43.25], [1.89, 2.64, 41.25], [1.89, 0.82, 41.25], [7.64, 2.8, 41.25], [7.64, 4.7, 39.18], [1.89, 2.74, 39.18], [1.89, 2.64, 37.11], [1.89, 0.82, 37.11], [7.64, 2.8, 37.11], [7.64, 4.7, 35.04], [1.89, 2.74, 35.04], [1.89, 2.65, 33.08], [1.89, 0.8, 33.03], [7.64, 2.78, 33.02], [7.64, 4.76, 30.95], [1.9, 2.75, 31.03], [1.9, 2.66, 29.2], [1.93, 0.88, 28.95], [7.65, 2.81, 28.99], [7.64, 0.71, 47.24], [1.89, 6.73, 47.25], [1.89, 6.67, 45.33], [1.89, 4.76, 45.33], [7.64, 6.75, 45.3], [7.64, 0.71, 43.25], [1.89, 6.73, 43.25], [1.89, 6.63, 41.25], [1.89, 4.81, 41.25], [7.64, 6.79, 41.25], [7.64, 0.7, 39.18], [1.89, 6.73, 39.18], [1.89, 6.63, 37.11], [1.89, 4.81, 37.11], [7.64, 6.79, 37.11], [7.64, 0.7, 35.04], [1.89, 6.73, 35.04], [1.89, 6.64, 33.0], [1.89, 4.78, 33.02], [7.65, 6.77, 33.03], [7.64, 0.65, 30.91], [1.88, 6.73, 30.99], [1.87, 6.61, 28.88], [1.87, 4.81, 28.93], [7.66, 6.81, 28.85], [3.81, 4.7, 47.24], [5.73, 2.74, 47.25], [5.72, 2.68, 45.33], [5.73, 0.77, 45.33], [3.81, 2.76, 45.3], [3.81, 4.7, 43.25], [5.73, 2.74, 43.25], [5.73, 2.64, 41.25], [5.73, 0.82, 41.25], [3.81, 2.8, 41.25], [3.81, 4.7, 39.18], [5.73, 2.74, 39.18], [5.73, 2.64, 37.11], [5.73, 0.82, 37.11], [3.81, 2.8, 37.11], [3.81, 4.7, 35.04], [5.73, 2.74, 35.04], [5.73, 2.65, 33.08], [5.73, 0.8, 33.03], [3.81, 2.78, 33.03], [3.81, 4.76, 30.94], [5.72, 2.75, 31.03], [5.72, 2.66, 29.2], [5.69, 0.88, 28.95], [3.81, 2.87, 28.97], [3.81, 0.71, 47.24], [5.73, 6.73, 47.25], [5.72, 6.67, 45.33], [5.73, 4.76, 45.33], [3.81, 6.75, 45.3], [3.81, 0.71, 43.25], [5.73, 6.73, 43.25], [5.73, 6.63, 41.25], [5.73, 4.81, 41.25], [3.81, 6.79, 41.25], [3.81, 0.7, 39.18], [5.73, 6.73, 39.18], [5.73, 6.63, 37.11], [5.73, 4.81, 37.11], [3.81, 6.79, 37.11], [3.81, 0.7, 35.04], [5.73, 6.73, 35.04], [5.73, 6.64, 33.0], [5.73, 4.78, 33.02], [3.81, 6.78, 33.02], [3.81, 0.65, 30.95], [5.75, 6.73, 30.99], [5.69, 6.61, 28.88], [5.76, 4.81, 28.93], [3.82, 6.78, 28.98]], "largest_force_eV_per_A": 0.034}, "notes_on_the_results": {"warnings": ["The slab of BaTiO₃ carries a field, by which its levels are put 0.29 eV higher at the interface than in its middle. The values are less sure for that.", "Alone, the slab of BaTiO₃ has states deep in its gap, as a face that isn't fully reconstructed does. Its bare levels, the dipole and the work may therefore be far from a real surface's, and so may the line-up where the crystals hardly bond."]}, "run_times": ["structure search with the learned potential PET-MAD and D3 (140 atoms): 303 s on 16 vCPUs (Intel Xeon).", "r²SCAN+rVV10 potentials and edges of a bulk crystal in our DFT code, 2 runs (5 to 10 atoms): 7 s each on 16 vCPUs (AMD EPYC, Intel Xeon).", "HSE06 band edges of a bulk crystal in our DFT code, 2 runs (5 to 10 atoms): 14 s each on 16 vCPUs (AMD EPYC, Intel Xeon).", "r²SCAN+rVV10 relaxation of a slab in our DFT code (140 atoms): 445 s on 16 vCPUs (AMD EPYC).", "r²SCAN+rVV10 single point of a slab in our DFT code, 5 runs (40 to 140 atoms): 30 to 387 s each on 16 vCPUs (AMD EPYC, Intel Xeon).", "r²SCAN+rVV10 relaxation of a slab in our DFT code, 4 runs (40 to 140 atoms): 34 to 736 s each on 16 vCPUs (AMD EPYC)."]}